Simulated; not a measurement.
{"material": "Cmcm ScSi(111) on Cm ScAl₃N₄(010) [wurtzite (11-20)]", "family": "metals on semiconductors and insulators", "design": {"substrate": "ScAl3N4", "film": "ScSi", "fit": 1}, "method": "One abrupt interface between two stoichiometric slabs in vacuum, at 0 K, with the film strained to the substrate. Indices are on the axes of each space group's standard setting. Each crystal was relaxed beforehand in r²SCAN+rVV10 in VASP. The learned potential PET-MAD ranked its faces and endings, and with D3 chose the arrangement, and but for magnetic metals and some other magnets set the film's thinning and inner displacements and each slab's far face, which DFT holds as they are. r²SCAN+rVV10 in our DFT code (PAW, 480 eV, dipole correction) relaxed up to 6 Å on each side of the interface, and the same atoms of each slab alone, for up to three pairs of endings. The values are those of the pair with the highest work of separation less the cost of its two cuts, which is the potential's less what the bare slabs gain in DFT. Band edges are those of the unstrained bulk crystals in HSE06, plus any spin–orbit shift from r²SCAN in VASP, lined up by the atoms' potentials in each slab's middle, and followed to the interface along any field there.", "check_against_measurements": {"summary": "The barriers were compared with published measurements on 249 pairs, whatever face was measured and with a pair's two barriers related by its measured gap, and were 0.45 eV off for electrons and 0.53 for holes (root mean square), with the largest misses on wide gaps. Their differences between two substrates under one metal beat predicting none, though for electrons only narrowly without the gaps of over 5 eV, but those between two metals on one substrate didn't: they were 0.44 eV off against 0.38, though 70% of those measured at 0.2 eV or more had the right sign. The works were compared with those of 62 pairs, mostly from liquid drops on ceramics or glass and then raised by 28% (the median by which the solid metals' calculated surface energies exceed their liquids' measured surface tensions), and were 0.76 J/m² too high on average, most of all on nitrides, SiC and diamond, and their differences were worse than predicting none (1.04 against 0.54 J/m²). The dipole is unchecked. Where two metals' barriers were calculated to differ by 0.65 eV or more, the measured difference was typically a third of that, so a ranking of metals is the calculation's, and may not hold in real contacts. The 25 electron barriers that were calculated at 0.6 eV or less, with 1.5 eV or more for holes, were 0.5 eV too low on average. About a fifth of the library was added after this comparison: most of its magnets, ordered alloys and semimetals, every crystal of over 24 atoms, and those with Pr, Nd or a noble gas. Eleven electron barriers with those metals, seven of them Cr's, were then 0.77 eV off, or 0.43 without Cr on BN, which was 2.2 eV too low. Three more were stopped unfinished.", "properties": {"electron barrier": {"bar": "missed, with an error in a change of substrate of 0.63 eV, against a bar of 0.40 and 1.31 for predicting no change", "least_change_taken_as_resolved": "0.65 eV"}, "hole barrier": {"bar": "missed, with an error in a change of substrate of 0.80 eV, against a bar of 0.40 and 1.71 for predicting no change", "least_change_taken_as_resolved": "0.8 eV"}}, "failed": {"a barrier's change between two metals on one substrate": "an error of 0.44 eV, against a bar of 0.40 and 0.38 for predicting no change", "work of separation": "an error in a change of 1.04 J/m², against a bar of 0.45 and 0.54 for predicting no change"}}, "known_limit": "Against measurements of liquid metals on crystals with a gap, this method's works of separation did worse than predicting no change. They are those of ideal, clean faces, and can be many times the measured ones, above all on diamond, SiC and nitrides. Our DFT code often warns that a k-mesh, which is shifted off Γ, lacks the crystal's symmetry. For 107 bulk crystals with that warning, the HSE06 gaps were within 0.1 eV of VASP's. Its effect on the slabs is untested.", "warnings": ["ScAl₃N₄ is a small ordered cell, which stands for a crystal whose mixed atoms are usually disordered. Its gap and band edges may differ from a random one's by a few tenths of an eV.", "Nothing tests whether the two crystals would react, or whether this interface could be grown. Other faces, endings or oxygen contents can give very different values."], "caution": "Some of these results are doubtful; see the notes after them.", "substrate": {"formula": "ScAl3N4", "space_group": "Cm", "lattice_lengths_A": [11.554, 3.202, 5.592], "face": "(010)", "cells_in_the_ending": 1, "outer_planes_before_relaxing": "ScAl₃N₄, ScAl₃N₄ at 1.6 Å", "hse06_gap_eV": 5.04, "r2scan_rvv10_gap_without_spin_orbit_coupling_eV": 4.23, "spin_orbit_coupling_included": false, "bare_ionisation_energy_eV": 6.02, "bare_electron_affinity_eV": 0.98}, "film": {"formula": "ScSi", "space_group": "Cmcm", "lattice_lengths_A": [3.986, 9.885, 3.663], "face": "(111)", "cells_in_the_ending": 1, "outer_planes_before_relaxing": "ScSi, ScSi at 0.8 Å, ScSi at 2.7 Å", "note": "The lattice lengths are the unstrained crystal's, and the bare levels the strained film's.", "bare_work_function_eV": 4.09}, "fit": "4 cells of ScSi(111) on 2 of ScAl₃N₄(010), with [10-1] along [001], in 113.1 Å² and 272 atoms; the film is strained by +3.6% and −1.6% in the plane and +0.1% along its normal", "values": {"electron_barrier_eV": 2.07, "hole_barrier_eV": 2.97, "work_of_separation_J_per_m2": 1.77, "shortest_distance_across_A": 2.02, "interface_dipole_eV": 1.04}, "standard_errors": {}, "definitions": {"electron_barrier_eV": "The substrate's conduction edge less the Fermi level.", "hole_barrier_eV": "The Fermi level less the substrate's valence edge.", "work_of_separation_J_per_m2": "The energy to part the interface into two relaxed slabs, with the film still strained.", "shortest_distance_across_A": "The shortest distance between an atom of the substrate and one of the film.", "interface_dipole_eV": "How far joining raises the film's levels against the substrate's, from where a common vacuum level puts them."}, "search": ["the learned potential PET-MAD, with D3's dispersion, relaxed 32 placings, and has a work of separation of 1.95 J/m² for this one", "ScAl₃N₄ ends, before relaxing and in one cell of its face, in ScAl₃N₄, ScAl₃N₄ at 1.6 Å", "ScSi ends, before relaxing and in one cell of its face, in ScSi, ScSi at 0.8 Å, ScSi at 2.7 Å", "ScAl₃N₄'s indices are on its ordered cell's axes, and its (010) is the (11-20) face of its parent wurtzite"], "other_endings": [], "bonding": "shortest distance across 2.02 Å (Sc–N, the film's atom first); contacts within 1.17 times their covalent radii and 0.7 Å of both atoms' shortest: Sc–N 6.2 per nm² at 2.02–2.25 Å, Si–Al 2.7 per nm² at 2.52–2.67 Å, Si–Sc 1.8 per nm² at 2.53–2.76 Å", "structure": {"cell_A": [[5.592, 0.0, 0.0], [0.001, 20.222, 0.0], [0.0, 0.0, 44.8]], "symbols": "Sc Al Al Al N N N N Sc Al Al Al N N N N Sc Al Al Al N N N N Sc Al Al Al N N N N Sc Al Al Al N N N N Sc Al Al Al N N N N Sc Al Al Al N N N N Sc Al Al Al N N N N Sc Al Al Al N N N N Sc Al Al Al N N N N Sc Al Al Al N N N N Sc Al Al Al N N N N Sc Al Al Al N N N N Sc Al Al Al N N N N Sc Al Al Al N N N N Sc Al Al Al N N N N Sc Al Al Al N N N N Sc Al Al Al N N N N Sc Al Al Al N N N N Sc Al Al Al N N N N Sc Al Al Al N N N N Sc Al Al Al N N N N Sc Al Al Al N N N N Sc Al Al Al N N N N Si Sc Sc Si Si Sc Sc Si Si Sc Sc Si Si Sc Sc Si Si Sc Sc Si Si Sc Sc Si Si Sc Sc Si Si Sc Sc Si Si Sc Sc Si Si Sc Sc Si Si Sc Sc Si Si Sc Sc Si Si Sc Sc Si Si Sc Sc Si Si Sc Sc Si Si Sc Sc Si Si Sc Sc Si Si Sc Sc Si Si Sc Sc Si Si Sc Sc Si", "substrate_atoms": 192, "positions_from_the_learned_potential_A": [[2.72, 4.99, 6.89], [4.48, 2.71, 7.47], [3.01, 0.13, 7.34], [4.41, 7.66, 7.37], [4.64, 4.47, 7.17], [2.86, 1.93, 7.26], [4.55, 9.41, 6.97], [2.78, 6.93, 7.25], [0.03, 10.06, 8.57], [1.87, 7.6, 8.71], [5.57, 5.1, 8.66], [1.83, 2.55, 8.71], [2.0, 9.51, 8.7], [0.0, 7.06, 8.72], [1.73, 4.41, 8.58], [0.01, 2.03, 8.76], [2.77, 5.04, 10.24], [4.69, 2.62, 10.35], [2.84, 0.04, 10.31], [4.64, 7.6, 10.34], [4.78, 4.52, 10.31], [2.82, 2.01, 10.32], [4.58, 9.48, 10.24], [2.78, 7.12, 10.33], [0.0, 10.11, 11.9], [1.91, 7.68, 11.9], [0.04, 5.11, 11.9], [1.86, 2.54, 11.9], [2.0, 9.58, 11.9], [0.04, 7.07, 11.9], [1.76, 4.41, 11.9], [0.0, 2.08, 11.9], [2.8, 5.05, 13.5], [4.7, 2.63, 13.5], [2.83, 0.05, 13.5], [4.66, 7.6, 13.5], [4.79, 4.53, 13.5], [2.84, 2.01, 13.5], [4.55, 9.47, 13.5], [2.8, 7.13, 13.5], [0.0, 10.11, 15.1], [1.91, 7.68, 15.1], [0.04, 5.11, 15.1], [1.86, 2.54, 15.1], [2.0, 9.58, 15.1], [0.04, 7.07, 15.1], [1.76, 4.41, 15.1], [0.0, 2.08, 15.1], [2.8, 5.05, 16.7], [4.7, 2.63, 16.7], [2.83, 0.05, 16.7], [4.66, 7.6, 16.7], [4.79, 4.53, 16.7], [2.84, 2.01, 16.7], [4.55, 9.47, 16.7], [2.8, 7.13, 16.7], [0.0, 10.11, 18.3], [1.91, 7.68, 18.3], [0.04, 5.11, 18.3], [1.86, 2.54, 18.3], [2.0, 9.58, 18.3], [0.04, 7.07, 18.3], [1.76, 4.41, 18.3], [0.0, 2.08, 18.3], [2.8, 5.04, 19.91], [4.71, 2.62, 19.89], [2.85, 0.05, 19.88], [4.65, 7.59, 19.89], [4.8, 4.53, 19.92], [2.84, 2.01, 19.91], [4.55, 9.46, 19.91], [2.79, 7.12, 19.91], [5.57, 10.11, 21.5], [1.89, 7.65, 21.48], [0.05, 5.08, 21.52], [1.88, 2.55, 21.5], [1.97, 9.56, 21.49], [0.03, 7.04, 21.52], [1.79, 4.42, 21.57], [0.02, 2.09, 21.51], [2.81, 5.0, 23.19], [4.74, 2.57, 23.14], [2.89, 0.06, 23.07], [4.64, 7.59, 23.1], [4.82, 4.49, 23.17], [2.87, 2.01, 23.13], [4.52, 9.44, 23.11], [2.8, 7.07, 23.11], [5.54, 10.14, 24.68], [1.83, 7.67, 24.57], [0.06, 5.15, 24.7], [1.86, 2.48, 24.68], [1.98, 9.53, 24.66], [0.06, 7.05, 24.69], [1.74, 4.38, 24.84], [0.07, 1.94, 24.68], [2.72, 15.1, 6.89], [4.48, 12.82, 7.47], [3.01, 10.24, 7.34], [4.41, 17.77, 7.37], [4.64, 14.58, 7.17], [2.86, 12.04, 7.26], [4.55, 19.52, 6.97], [2.78, 17.04, 7.25], [0.03, 20.17, 8.57], [1.87, 17.71, 8.71], [5.57, 15.21, 8.66], [1.83, 12.66, 8.71], [2.01, 19.63, 8.7], [0.0, 17.17, 8.72], [1.73, 14.52, 8.58], [0.01, 12.14, 8.76], [2.77, 15.15, 10.24], [4.69, 12.73, 10.35], [2.84, 10.15, 10.31], [4.64, 17.71, 10.34], [4.78, 14.63, 10.31], [2.82, 12.12, 10.32], [4.58, 19.59, 10.24], [2.78, 17.23, 10.33], [0.0, 20.22, 11.9], [1.91, 17.79, 11.9], [0.04, 15.22, 11.9], [1.86, 12.66, 11.9], [2.0, 19.69, 11.9], [0.04, 17.18, 11.9], [1.76, 14.53, 11.9], [0.0, 12.19, 11.9], [2.8, 15.17, 13.5], [4.7, 12.74, 13.5], [2.83, 10.16, 13.5], [4.66, 17.71, 13.5], [4.79, 14.64, 13.5], [2.84, 12.12, 13.5], [4.55, 19.58, 13.5], [2.8, 17.25, 13.5], [0.0, 20.22, 15.1], [1.91, 17.79, 15.1], [0.04, 15.22, 15.1], [1.86, 12.66, 15.1], [2.0, 19.69, 15.1], [0.04, 17.18, 15.1], [1.76, 14.53, 15.1], [0.0, 12.19, 15.1], [2.8, 15.17, 16.7], [4.7, 12.74, 16.7], [2.83, 10.16, 16.7], [4.66, 17.71, 16.7], [4.79, 14.64, 16.7], [2.84, 12.12, 16.7], [4.55, 19.58, 16.7], [2.8, 17.25, 16.7], [0.0, 20.22, 18.3], [1.91, 17.79, 18.3], [0.04, 15.22, 18.3], [1.86, 12.66, 18.3], [2.0, 19.69, 18.3], [0.04, 17.18, 18.3], [1.76, 14.53, 18.3], [0.0, 12.19, 18.3], [2.78, 15.17, 19.91], [4.67, 12.73, 19.85], [2.83, 10.15, 19.89], [4.66, 17.72, 19.86], [4.77, 14.64, 19.87], [2.81, 12.12, 19.9], [4.57, 19.59, 19.92], [2.81, 17.24, 19.88], [0.04, 0.02, 21.49], [1.92, 17.78, 21.44], [0.01, 15.22, 21.43], [1.79, 12.67, 21.44], [2.03, 19.69, 21.5], [0.06, 17.18, 21.44], [1.73, 14.54, 21.55], [5.54, 12.19, 21.43], [2.72, 15.12, 23.21], [4.6, 12.72, 23.0], [2.81, 10.15, 23.07], [4.68, 17.74, 22.99], [4.68, 14.63, 22.98], [2.74, 12.12, 23.07], [4.61, 19.6, 23.14], [2.87, 17.19, 23.0], [0.09, 20.09, 24.78], [1.95, 17.76, 24.49], [5.52, 15.33, 24.46], [1.59, 12.64, 24.49], [2.09, 19.62, 24.65], [0.14, 17.23, 24.5], [1.53, 14.46, 24.79], [5.47, 12.09, 24.47], [1.61, 9.93, 37.91], [4.34, 10.5, 37.62], [2.94, 7.52, 37.1], [0.18, 8.16, 37.08], [4.55, 9.25, 35.25], [1.75, 9.83, 35.12], [0.43, 6.84, 34.54], [3.24, 7.4, 34.38], [2.0, 8.56, 32.68], [4.82, 9.13, 32.53], [3.46, 6.14, 31.95], [0.69, 6.71, 31.8], [5.06, 7.78, 30.04], [2.28, 8.4, 29.95], [5.19, 10.46, 29.63], [3.72, 5.96, 29.08], [2.43, 7.21, 27.42], [5.26, 7.37, 26.86], [2.51, 9.72, 26.66], [5.21, 10.03, 27.18], [0.21, 14.98, 37.91], [2.94, 15.55, 37.62], [1.54, 12.57, 37.1], [4.37, 13.22, 37.08], [3.15, 14.3, 35.25], [0.35, 14.88, 35.12], [4.63, 11.9, 34.54], [1.84, 12.46, 34.38], [0.6, 13.61, 32.68], [3.43, 14.19, 32.53], [2.06, 11.19, 31.95], [4.89, 11.77, 31.8], [3.68, 12.92, 30.05], [0.9, 13.47, 29.92], [3.72, 15.58, 29.28], [2.39, 11.03, 29.26], [1.16, 11.94, 27.46], [4.02, 12.48, 27.3], [1.38, 14.55, 26.83], [4.12, 15.01, 26.6], [4.41, 20.04, 37.91], [1.54, 0.39, 37.62], [0.15, 17.63, 37.1], [2.97, 18.27, 37.08], [1.76, 19.36, 35.25], [4.55, 19.94, 35.12], [3.23, 16.96, 34.54], [0.44, 17.51, 34.38], [4.79, 18.67, 32.68], [2.03, 19.24, 32.53], [0.66, 16.25, 31.95], [3.49, 16.82, 31.8], [2.24, 17.93, 30.07], [5.03, 18.52, 29.95], [2.12, 0.42, 29.44], [0.85, 16.17, 29.13], [2.74, 16.92, 26.86], [5.44, 17.32, 26.65], [2.83, 19.64, 26.57], [0.08, 19.8, 27.54], [3.01, 4.87, 37.91], [0.14, 5.44, 37.62], [4.34, 2.46, 37.1], [1.57, 3.1, 37.08], [0.36, 4.19, 35.25], [3.15, 4.77, 35.12], [1.83, 1.79, 34.54], [4.64, 2.34, 34.38], [3.4, 3.5, 32.68], [0.63, 4.08, 32.53], [4.86, 1.08, 31.95], [2.09, 1.65, 31.8], [0.76, 2.75, 30.07], [3.56, 3.33, 29.73], [1.0, 5.47, 29.45], [4.92, 0.95, 29.28], [2.61, 2.0, 27.17], [5.34, 2.21, 26.77], [2.42, 4.61, 26.72], [5.08, 4.76, 27.38]], "relaxed_positions_A": [[2.72, 4.99, 6.89], [4.48, 2.71, 7.47], [3.01, 0.13, 7.34], [4.41, 7.66, 7.37], [4.64, 4.47, 7.17], [2.86, 1.93, 7.26], [4.55, 9.41, 6.97], [2.78, 6.93, 7.25], [0.03, 10.06, 8.57], [1.87, 7.6, 8.71], [5.57, 5.1, 8.66], [1.83, 2.55, 8.71], [2.0, 9.51, 8.7], [0.0, 7.06, 8.72], [1.73, 4.41, 8.58], [0.01, 2.03, 8.76], [2.77, 5.04, 10.24], [4.69, 2.62, 10.35], [2.84, 0.04, 10.31], [4.64, 7.6, 10.34], [4.78, 4.52, 10.31], [2.82, 2.01, 10.32], [4.58, 9.48, 10.24], [2.78, 7.12, 10.33], [0.0, 10.11, 11.9], [1.91, 7.68, 11.9], [0.04, 5.11, 11.9], [1.86, 2.54, 11.9], [2.0, 9.58, 11.9], [0.04, 7.07, 11.9], [1.76, 4.41, 11.9], [0.0, 2.08, 11.9], [2.8, 5.05, 13.5], [4.7, 2.63, 13.5], [2.83, 0.05, 13.5], [4.66, 7.6, 13.5], [4.79, 4.53, 13.5], [2.84, 2.01, 13.5], [4.55, 9.47, 13.5], [2.8, 7.13, 13.5], [0.0, 10.11, 15.1], [1.91, 7.68, 15.1], [0.04, 5.11, 15.1], [1.86, 2.54, 15.1], [2.0, 9.58, 15.1], [0.04, 7.07, 15.1], [1.76, 4.41, 15.1], [0.0, 2.08, 15.1], [2.8, 5.05, 16.7], [4.7, 2.63, 16.7], [2.83, 0.05, 16.7], [4.66, 7.6, 16.7], [4.79, 4.53, 16.7], [2.84, 2.01, 16.7], [4.55, 9.47, 16.7], [2.8, 7.13, 16.7], [0.0, 10.11, 18.3], [1.91, 7.68, 18.3], [0.04, 5.11, 18.3], [1.86, 2.54, 18.3], [2.0, 9.58, 18.3], [0.04, 7.07, 18.3], [1.76, 4.41, 18.3], [0.0, 2.08, 18.3], [2.79, 5.03, 19.93], [4.71, 2.62, 19.91], [2.85, 0.06, 19.9], [4.65, 7.59, 19.91], [4.8, 4.52, 19.92], [2.84, 2.02, 19.91], [4.56, 9.47, 19.91], [2.79, 7.11, 19.9], [5.57, 10.11, 21.53], [1.89, 7.65, 21.5], [0.05, 5.08, 21.54], [1.87, 2.54, 21.52], [1.97, 9.55, 21.49], [0.02, 7.03, 21.52], [1.79, 4.41, 21.57], [0.01, 2.07, 21.52], [2.81, 4.98, 23.22], [4.74, 2.56, 23.16], [2.88, 0.05, 23.1], [4.63, 7.57, 23.11], [4.82, 4.47, 23.18], [2.86, 2.01, 23.14], [4.5, 9.41, 23.1], [2.78, 7.05, 23.11], [5.52, 10.08, 24.71], [1.82, 7.67, 24.61], [0.05, 5.15, 24.72], [1.84, 2.49, 24.7], [1.97, 9.53, 24.67], [0.03, 7.05, 24.69], [1.75, 4.38, 24.85], [0.06, 1.9, 24.69], [2.72, 15.1, 6.89], [4.48, 12.82, 7.47], [3.01, 10.24, 7.34], [4.41, 17.77, 7.37], [4.64, 14.58, 7.17], [2.86, 12.04, 7.26], [4.55, 19.52, 6.97], [2.78, 17.04, 7.25], [0.03, 20.17, 8.57], [1.87, 17.71, 8.71], [5.57, 15.21, 8.66], [1.83, 12.66, 8.71], [2.01, 19.63, 8.7], [0.0, 17.17, 8.72], [1.73, 14.52, 8.58], [0.01, 12.14, 8.76], [2.77, 15.15, 10.24], [4.69, 12.73, 10.35], [2.84, 10.15, 10.31], [4.64, 17.71, 10.34], [4.78, 14.63, 10.31], [2.82, 12.12, 10.32], [4.58, 19.59, 10.24], [2.78, 17.23, 10.33], [0.0, 20.22, 11.9], [1.91, 17.79, 11.9], [0.04, 15.22, 11.9], [1.86, 12.66, 11.9], [2.0, 19.69, 11.9], [0.04, 17.18, 11.9], [1.76, 14.53, 11.9], [0.0, 12.19, 11.9], [2.8, 15.17, 13.5], [4.7, 12.74, 13.5], [2.83, 10.16, 13.5], [4.66, 17.71, 13.5], [4.79, 14.64, 13.5], [2.84, 12.12, 13.5], [4.55, 19.58, 13.5], [2.8, 17.25, 13.5], [0.0, 20.22, 15.1], [1.91, 17.79, 15.1], [0.04, 15.22, 15.1], [1.86, 12.66, 15.1], [2.0, 19.69, 15.1], [0.04, 17.18, 15.1], [1.76, 14.53, 15.1], [0.0, 12.19, 15.1], [2.8, 15.17, 16.7], [4.7, 12.74, 16.7], [2.83, 10.16, 16.7], [4.66, 17.71, 16.7], [4.79, 14.64, 16.7], [2.84, 12.12, 16.7], [4.55, 19.58, 16.7], [2.8, 17.25, 16.7], [0.0, 20.22, 18.3], [1.91, 17.79, 18.3], [0.04, 15.22, 18.3], [1.86, 12.66, 18.3], [2.0, 19.69, 18.3], [0.04, 17.18, 18.3], [1.76, 14.53, 18.3], [0.0, 12.19, 18.3], [2.78, 15.16, 19.93], [4.68, 12.74, 19.85], [2.83, 10.15, 19.91], [4.66, 17.72, 19.87], [4.77, 14.64, 19.86], [2.81, 12.13, 19.89], [4.57, 19.6, 19.92], [2.82, 17.24, 19.87], [0.03, -0.01, 21.52], [1.93, 17.78, 21.45], [0.01, 15.23, 21.45], [1.8, 12.67, 21.46], [2.03, 19.69, 21.5], [0.06, 17.19, 21.44], [1.74, 14.55, 21.57], [5.55, 12.19, 21.4], [2.72, 15.11, 23.26], [4.62, 12.71, 22.98], [2.8, 10.15, 23.09], [4.69, 17.72, 23.02], [4.69, 14.63, 22.98], [2.77, 12.12, 23.06], [4.6, 19.58, 23.15], [2.87, 17.18, 22.99], [0.05, 20.05, 24.82], [1.97, 17.74, 24.5], [5.5, 15.29, 24.5], [1.62, 12.6, 24.51], [2.06, 19.61, 24.66], [0.16, 17.19, 24.51], [1.5, 14.41, 24.79], [5.54, 11.99, 24.36], [1.5, 9.89, 37.97], [4.23, 10.46, 37.68], [2.83, 7.48, 37.15], [0.07, 8.12, 37.14], [4.44, 9.21, 35.3], [1.64, 9.79, 35.17], [0.33, 6.8, 34.6], [3.13, 7.36, 34.44], [1.89, 8.52, 32.74], [4.71, 9.09, 32.59], [3.35, 6.1, 32.0], [0.58, 6.67, 31.85], [4.96, 7.75, 30.09], [2.18, 8.35, 29.99], [5.05, 10.43, 29.67], [3.59, 5.9, 29.12], [2.36, 7.22, 27.41], [5.2, 7.34, 26.89], [2.46, 9.73, 26.69], [5.18, 10.02, 27.22], [0.1, 14.94, 37.97], [2.83, 15.51, 37.68], [1.43, 12.53, 37.15], [4.26, 13.18, 37.14], [3.05, 14.26, 35.3], [0.24, 14.84, 35.17], [4.52, 11.86, 34.6], [1.73, 12.42, 34.44], [0.49, 13.57, 32.74], [3.32, 14.15, 32.59], [1.95, 11.15, 32.0], [4.78, 11.73, 31.85], [3.55, 12.91, 30.11], [0.77, 13.41, 29.96], [3.58, 15.58, 29.3], [2.27, 11.0, 29.3], [1.04, 11.95, 27.49], [3.91, 12.48, 27.42], [1.4, 14.54, 26.83], [4.15, 14.98, 26.61], [4.3, 20.0, 37.97], [1.43, 0.35, 37.68], [0.04, 17.59, 37.15], [2.86, 18.23, 37.14], [1.65, 19.32, 35.3], [4.44, 19.9, 35.17], [3.12, 16.92, 34.6], [0.33, 17.47, 34.44], [4.69, 18.63, 32.74], [1.92, 19.2, 32.59], [0.55, 16.21, 32.0], [3.38, 16.78, 31.85], [2.12, 17.9, 30.09], [4.91, 18.46, 29.98], [2.05, 0.4, 29.48], [0.74, 16.12, 29.21], [2.82, 16.93, 26.81], [5.51, 17.3, 26.68], [2.76, 19.61, 26.6], [-0.01, 19.76, 27.56], [2.9, 4.83, 37.97], [0.04, 5.4, 37.68], [4.23, 2.42, 37.15], [1.47, 3.06, 37.14], [0.25, 4.15, 35.3], [3.04, 4.73, 35.17], [1.72, 1.75, 34.6], [4.53, 2.3, 34.44], [3.29, 3.46, 32.74], [0.52, 4.04, 32.59], [4.75, 1.04, 32.0], [1.98, 1.61, 31.85], [0.67, 2.74, 30.09], [3.48, 3.28, 29.78], [0.87, 5.45, 29.47], [4.87, 0.9, 29.35], [2.59, 1.99, 27.21], [5.32, 2.18, 26.8], [2.33, 4.59, 26.77], [5.04, 4.71, 27.34]], "largest_force_eV_per_A": 0.055}, "notes_on_the_results": {"warnings": ["The joined cell has rearranged, moving an atom of Si in ScSi by 2.7 Å, and another search could end elsewhere."]}, "run_times": ["structure search with the learned potential PET-MAD and D3 (272 atoms): 736 s on 16 vCPUs (AMD EPYC).", "r²SCAN+rVV10 potentials and edges of a bulk crystal in our DFT code (8 atoms): 4 s on 16 vCPUs (AMD EPYC).", "HSE06 band edges of a bulk crystal in our DFT code (8 atoms): 8 s on 16 vCPUs (AMD EPYC).", "r²SCAN+rVV10 relaxation of a slab in our DFT code, 3 runs (80 to 272 atoms): 77 to 2,096 s each on 16 vCPUs (AMD EPYC, Intel Xeon).", "r²SCAN+rVV10 single point of a slab in our DFT code (272 atoms): 346 s on 60 vCPUs (AMD EPYC).", "r²SCAN+rVV10 single point of a slab in our DFT code, 2 runs (80 to 192 atoms): 61 to 126 s each on 16 vCPUs (AMD EPYC, Intel Xeon)."]}